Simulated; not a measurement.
{"material": "P4₂/nmc ZrO₂(101) on Ibam Ba₂ZnAs₂(010)", "family": "junctions of semiconductors and insulators", "design": {"substrate": "Ba2ZnAs2", "film": "ZrO2 P4_2/nmc", "fit": 1}, "method": "One abrupt interface between two stoichiometric slabs in vacuum, at 0 K, with the film strained to the substrate. Indices are on the axes of each space group's standard setting. Each crystal was relaxed beforehand in r²SCAN+rVV10 in VASP. The learned potential PET-MAD ranked its faces and endings, and with D3 chose the arrangement, and but for magnetic metals and some other magnets set the film's thinning and inner displacements and each slab's far face, which DFT holds as they are. r²SCAN+rVV10 in our DFT code (PAW, 480 eV, dipole correction) relaxed up to 6 Å on each side of the interface, and the same atoms of each slab alone, for up to three pairs of endings. The values are those of the pair with the highest work of separation less the cost of its two cuts, which is the potential's less what the bare slabs gain in DFT. Band edges are those of the unstrained bulk crystals in HSE06, plus any spin–orbit shift from r²SCAN in VASP, lined up by the atoms' potentials in each slab's middle, and followed to the interface along any field there.", "check_against_measurements": {"summary": "The valence offsets were compared with published measurements on 103 pairs, whatever face was measured, and the conduction offsets on 40, many of them derived from measured gaps. They were 0.91 and 0.93 eV off (root mean square). Half of the valence offsets were within 0.38 eV, but 19 missed by over 1 eV, and the worst by 3.9 eV. Sorted afterwards, those with a face that is said to be made neutral by a partly filled plane, or with a warning of a field, did no better than predicting no change, and those with a gap of over 6 eV were about 1.2 eV off. The work and the dipole are unchecked. About a fifth of the library was added after this comparison: most of its magnets, ordered alloys and semimetals, every crystal of over 24 atoms, and those with Pr, Nd or a noble gas.", "properties": {"valence offset": {"bar": "missed, with a mean error in a change of 0.92 eV, against a bar of 0.35 and 1.76 for predicting no change", "least_change_taken_as_resolved": "0.95 eV"}, "conduction offset": {"bar": "missed, with a mean error in a change of 0.70 eV, against a bar of 0.35 and 1.42 for predicting no change", "least_change_taken_as_resolved": "0.95 eV"}}}, "known_limit": "Our DFT code often warns that a k-mesh, which is shifted off Γ, lacks the crystal's symmetry. For 107 bulk crystals with that warning, the HSE06 gaps were within 0.1 eV of VASP's. Its effect on the slabs is untested.", "warnings": ["Nothing tests how far the two crystals would react in time, or whether this interface could be grown. Other faces, endings or oxygen contents can give very different values."], "substrate": {"formula": "Ba2ZnAs2", "space_group": "Ibam", "lattice_lengths_A": [6.881, 13.437, 6.543], "face": "(010)", "cells_in_the_ending": 1, "outer_planes_before_relaxing": "Ba₂, As₂ at 0.4 Å, Zn₂ at 1.9 Å", "on_the_relaxed_bare_face": "each element's outermost atom lies at a depth of 0.0 Å for Ba, 0.4 Å for As and 1.9 Å for Zn", "hse06_gap_eV": 1.12, "r2scan_rvv10_gap_without_spin_orbit_coupling_eV": 0.87, "spin_orbit_coupling_included": true, "bare_ionisation_energy_eV": 2.96, "bare_electron_affinity_eV": 1.84}, "film": {"formula": "ZrO2", "space_group": "P4_2/nmc", "lattice_lengths_A": [3.596, 3.596, 5.201], "face": "(101)", "cells_in_the_ending": 1, "outer_planes_before_relaxing": "O₂, Zr₂ at 0.9 Å, O₂ at 1.6 Å, O₂ at 3.1 Å", "on_the_relaxed_bare_face": "each element's outermost atom lies at a depth of 0.0 Å for O and 0.8 Å for Zr", "note": "The lattice lengths are the unstrained crystal's, and the bare levels the strained film's.", "hse06_gap_eV": 5.69, "r2scan_rvv10_gap_without_spin_orbit_coupling_eV": 4.58, "spin_orbit_coupling_included": true, "bare_ionisation_energy_eV": 8.6, "bare_electron_affinity_eV": 2.91}, "fit": "2 cells of ZrO₂(101) on 1 of Ba₂ZnAs₂(010), with [10-1] along [001], in 45.0 Å² and 124 atoms; the film is strained by +3.5% and −4.3% in the plane and +1.2% along its normal", "values": {"valence_offset_eV": -3.74, "conduction_offset_eV": 0.84, "work_of_separation_J_per_m2": 0.76, "shortest_distance_across_A": 2.67, "interface_dipole_eV": 1.91, "alignment": "straddling (type I), with the lower conduction edge in Ba₂ZnAs₂ and the higher valence edge in Ba₂ZnAs₂"}, "standard_errors": {}, "definitions": {"valence_offset_eV": "The film's valence edge less the substrate's.", "conduction_offset_eV": "The film's conduction edge less the substrate's.", "work_of_separation_J_per_m2": "The energy to part the interface into two relaxed slabs, with the film still strained.", "shortest_distance_across_A": "The shortest distance between an atom of the substrate and one of the film.", "interface_dipole_eV": "How far joining raises the film's levels against the substrate's, from where a common vacuum level puts them."}, "search": ["the learned potential PET-MAD, with D3's dispersion, relaxed 32 placings, and has a work of separation of 0.77 J/m² for this one", "Ba₂ZnAs₂ ends, before relaxing and in one cell of its face, in Ba₂, As₂ at 0.4 Å, Zn₂ at 1.9 Å", "ZrO₂ ends, before relaxing and in one cell of its face, in O₂, Zr₂ at 0.9 Å, O₂ at 1.6 Å, O₂ at 3.1 Å"], "other_endings": [], "bonding": "shortest distance across 2.67 Å (O–Ba, the film's atom first); contacts within 1.17 times their covalent radii and 0.7 Å of both atoms' shortest: O–Ba 8.9 per nm² at 2.67–3.15 Å, Zr–As 2.2 per nm² at 3.02 Å, Zr–Ba 2.2 per nm² at 3.45 Å", "structure": {"cell_A": [[6.543, 0.0, 0.0], [0.0, 6.881, 0.0], [0.0, 0.0, 60.48]], "symbols": "Ba Ba As As Zn Zn As As Ba Ba Ba Ba As As Zn Zn As As Ba Ba Ba Ba As As Zn Zn As As Ba Ba Ba Ba As As Zn Zn As As Ba Ba O O Zr Zr O O O O Zr Zr O O O O Zr Zr O O O O Zr Zr O O O O Zr Zr O O O O Zr Zr O O O O Zr Zr O O O O Zr Zr O O O O Zr Zr O O O O Zr Zr O O O O Zr Zr O O O O Zr Zr O O O O Zr Zr O O O O Zr Zr O O", "substrate_atoms": 40, "positions_from_the_learned_potential_A": [[6.54, 5.43, 7.37], [3.27, 1.46, 7.37], [3.27, 4.83, 7.82], [6.54, 2.06, 7.82], [1.64, 3.45, 9.27], [4.91, 3.45, 9.27], [3.27, 2.05, 10.65], [6.54, 4.84, 10.66], [6.54, 1.34, 11.11], [3.27, 5.55, 11.11], [3.27, 2.1, 14.06], [0.0, 4.78, 14.06], [6.54, 1.39, 14.48], [3.27, 5.5, 14.48], [4.91, 6.88, 15.93], [1.64, 6.88, 15.93], [0.0, 5.5, 17.37], [3.27, 1.39, 17.37], [3.27, 4.78, 17.8], [6.54, 2.1, 17.8], [0.0, 5.54, 20.78], [3.27, 1.34, 20.78], [3.27, 4.83, 21.2], [6.54, 2.06, 21.2], [1.64, 3.44, 22.64], [4.91, 3.44, 22.64], [3.27, 2.06, 24.09], [0.0, 4.83, 24.09], [6.54, 1.34, 24.51], [3.27, 5.54, 24.51], [3.21, 2.14, 27.45], [6.51, 4.83, 27.53], [6.48, 1.4, 27.87], [3.22, 5.54, 27.86], [4.82, 0.08, 29.3], [1.58, 0.1, 29.37], [0.03, 5.61, 30.87], [3.21, 1.42, 30.67], [3.29, 4.82, 31.12], [6.33, 2.12, 31.2], [4.65, 5.81, 53.11], [0.85, 4.09, 53.1], [3.62, 4.09, 52.18], [0.11, 5.81, 52.34], [2.49, 5.81, 51.73], [5.42, 4.09, 51.3], [0.42, 5.81, 50.22], [3.24, 4.09, 49.99], [5.73, 4.09, 49.26], [2.31, 5.81, 49.39], [4.79, 5.81, 48.72], [1.09, 4.09, 48.41], [2.66, 5.81, 47.28], [5.43, 4.09, 46.96], [1.35, 4.09, 46.35], [4.53, 5.81, 46.37], [0.44, 5.81, 45.77], [3.22, 4.1, 45.43], [4.78, 5.81, 44.29], [1.01, 4.09, 43.97], [3.47, 4.09, 43.36], [0.11, 5.81, 43.38], [2.55, 5.81, 42.78], [5.33, 4.1, 42.44], [0.35, 5.81, 41.3], [3.12, 4.09, 40.97], [5.58, 4.09, 40.36], [2.22, 5.81, 40.38], [4.67, 5.81, 39.79], [0.9, 4.1, 39.45], [2.53, 5.83, 38.3], [5.33, 4.03, 37.95], [1.18, 4.14, 37.4], [4.49, 5.82, 37.38], [0.2, 5.83, 37.06], [3.09, 4.16, 36.52], [4.78, 5.8, 35.25], [0.87, 4.28, 34.94], [3.43, 4.06, 34.52], [6.41, 5.79, 33.95], [2.8, 5.75, 33.52], [5.26, 3.9, 33.42], [4.65, 2.37, 53.11], [0.85, 0.65, 53.1], [3.62, 0.65, 52.18], [0.11, 2.37, 52.34], [2.49, 2.37, 51.73], [5.42, 0.65, 51.3], [0.42, 2.37, 50.22], [3.24, 0.65, 49.99], [5.73, 0.65, 49.26], [2.31, 2.37, 49.39], [4.79, 2.37, 48.72], [1.09, 0.65, 48.41], [2.66, 2.37, 47.28], [5.43, 0.65, 46.96], [1.35, 0.65, 46.35], [4.53, 2.37, 46.37], [0.44, 2.37, 45.77], [3.22, 0.66, 45.43], [4.78, 2.37, 44.29], [1.01, 0.65, 43.97], [3.47, 0.65, 43.36], [0.11, 2.37, 43.38], [2.55, 2.37, 42.78], [5.33, 0.66, 42.44], [0.35, 2.37, 41.3], [3.12, 0.65, 40.97], [5.58, 0.65, 40.36], [2.22, 2.37, 40.38], [4.67, 2.37, 39.79], [0.9, 0.66, 39.45], [2.45, 2.36, 38.3], [5.28, 0.71, 37.99], [1.27, 0.58, 37.39], [4.3, 2.36, 37.49], [0.44, 2.35, 36.65], [3.12, 0.58, 36.41], [4.65, 2.39, 35.43], [0.95, 0.45, 34.89], [3.41, 0.66, 34.33], [0.03, 2.34, 34.65], [2.39, 2.41, 33.85], [5.36, 0.85, 33.49]], "relaxed_positions_A": [[6.54, 5.43, 7.37], [3.27, 1.46, 7.37], [3.27, 4.83, 7.82], [6.54, 2.06, 7.82], [1.64, 3.45, 9.27], [4.91, 3.45, 9.27], [3.27, 2.05, 10.65], [6.54, 4.84, 10.66], [6.54, 1.34, 11.11], [3.27, 5.55, 11.11], [3.27, 2.1, 14.06], [0.0, 4.78, 14.06], [6.54, 1.39, 14.48], [3.27, 5.5, 14.48], [4.91, 6.88, 15.93], [1.64, 6.88, 15.93], [0.0, 5.5, 17.37], [3.27, 1.39, 17.37], [3.27, 4.78, 17.8], [6.54, 2.1, 17.8], [0.0, 5.54, 20.78], [3.27, 1.34, 20.78], [3.27, 4.83, 21.2], [6.54, 2.06, 21.2], [1.64, 3.44, 22.64], [4.91, 3.44, 22.64], [3.27, 2.06, 24.09], [0.0, 4.83, 24.09], [6.54, 1.34, 24.51], [3.27, 5.54, 24.51], [3.24, 2.11, 27.47], [6.53, 4.83, 27.53], [6.51, 1.41, 27.91], [3.25, 5.51, 27.9], [4.85, 0.06, 29.35], [1.61, 0.07, 29.4], [0.04, 5.58, 30.91], [3.23, 1.37, 30.77], [3.3, 4.78, 31.11], [6.38, 2.13, 31.2], [4.64, 5.82, 53.08], [0.83, 4.09, 53.07], [3.61, 4.09, 52.15], [0.1, 5.81, 52.31], [2.47, 5.81, 51.7], [5.41, 4.09, 51.27], [0.41, 5.81, 50.19], [3.23, 4.09, 49.96], [5.72, 4.09, 49.23], [2.3, 5.81, 49.36], [4.78, 5.81, 48.7], [1.08, 4.09, 48.38], [2.65, 5.81, 47.25], [5.42, 4.1, 46.93], [1.34, 4.09, 46.32], [4.52, 5.81, 46.34], [0.42, 5.81, 45.74], [3.2, 4.1, 45.4], [4.77, 5.81, 44.26], [1.0, 4.1, 43.94], [3.45, 4.09, 43.33], [0.09, 5.81, 43.35], [2.54, 5.81, 42.75], [5.32, 4.1, 42.41], [0.34, 5.81, 41.27], [3.11, 4.1, 40.94], [5.57, 4.09, 40.33], [2.21, 5.81, 40.35], [4.66, 5.81, 39.76], [0.89, 4.1, 39.42], [2.53, 5.83, 38.27], [5.31, 4.03, 37.94], [1.18, 4.15, 37.35], [4.49, 5.82, 37.33], [0.19, 5.84, 37.06], [3.1, 4.15, 36.49], [4.79, 5.79, 35.22], [0.83, 4.28, 35.0], [3.48, 4.06, 34.49], [6.45, 5.79, 33.92], [2.75, 5.74, 33.53], [5.28, 3.9, 33.39], [4.64, 2.38, 53.08], [0.83, 0.65, 53.07], [3.61, 0.65, 52.15], [0.1, 2.37, 52.31], [2.47, 2.37, 51.7], [5.41, 0.65, 51.27], [0.41, 2.37, 50.19], [3.23, 0.65, 49.96], [5.72, 0.65, 49.23], [2.3, 2.37, 49.36], [4.78, 2.37, 48.7], [1.08, 0.65, 48.38], [2.65, 2.37, 47.25], [5.42, 0.65, 46.93], [1.34, 0.65, 46.32], [4.52, 2.37, 46.34], [0.42, 2.37, 45.74], [3.2, 0.66, 45.4], [4.77, 2.37, 44.26], [1.0, 0.65, 43.94], [3.45, 0.65, 43.33], [0.09, 2.37, 43.35], [2.54, 2.37, 42.75], [5.32, 0.66, 42.41], [0.34, 2.37, 41.27], [3.11, 0.65, 40.94], [5.57, 0.65, 40.33], [2.21, 2.37, 40.35], [4.66, 2.37, 39.76], [0.89, 0.66, 39.42], [2.45, 2.35, 38.27], [5.24, 0.7, 38.0], [1.3, 0.59, 37.33], [4.31, 2.36, 37.44], [0.41, 2.34, 36.67], [3.14, 0.59, 36.37], [4.66, 2.39, 35.39], [0.94, 0.45, 34.93], [3.44, 0.66, 34.25], [0.05, 2.34, 34.64], [2.38, 2.43, 33.87], [5.39, 0.83, 33.47]], "largest_force_eV_per_A": 0.066}, "run_times": ["structure search with the learned potential PET-MAD and D3 (124 atoms): 248 s on 16 vCPUs (AMD EPYC).", "r²SCAN+rVV10 potentials and edges of a bulk crystal in our DFT code, 2 runs (6 to 10 atoms): 4 to 11 s each on 16 vCPUs (AMD EPYC).", "HSE06 band edges of a bulk crystal in our DFT code, 2 runs (6 to 10 atoms): 6 to 13 s each on 16 vCPUs (AMD EPYC).", "r²SCAN+rVV10 relaxation of a slab in our DFT code, 3 runs (40 to 124 atoms): 73 to 488 s each on 16 vCPUs (Intel Xeon).", "r²SCAN+rVV10 single point of a slab in our DFT code, 3 runs (40 to 124 atoms): 40 to 219 s each on 16 vCPUs (Intel Xeon)."]}